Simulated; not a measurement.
{"solid": "CoB", "about": "A crystal that was tested as a rival to conductors in their atomic layer deposition. It may be unstable, or no solid at these temperatures. It was relaxed from a database's structure, with no shaking. No other forms were searched, so this needn't be the lowest or the usual one.", "method": "Plane-wave PAW DFT, with no Hubbard U or spin–orbit coupling. rev-vdW-DF2 made the structures, and the other functionals are single points on those. Each energy had a search for lower electronic states, and is extrapolated to no smearing. optB88-vdW is close kin to rev-vdW-DF2, so their agreement shows little, and RPBE has no dispersion, which leaves layered and molecular crystals strained or unbound. Every functional's thermal terms come from rev-vdW-DF2's harmonic phonons (by phonopy), at a fixed volume, with no electronic, magnetic or configurational entropy. Melting, sublimation and other changes of phase are ignored.", "lab_check": "This sort of solid hasn't been checked against measurements here.", "formation_in_eV_an_atom": {"from": "solid Co and α-boron", "static_energy": {"rev-vdW-DF2": -0.402, "r²SCAN+rVV10": -0.313, "optB88-vdW": -0.346, "RPBE": -0.366}, "agreement_on_that": "The methods agree on the sign, and range over 0.09 eV an atom, or 25% of their mean.", "enthalpy_at_298_K": {"rev-vdW-DF2": -0.411, "r²SCAN+rVV10": -0.322, "optB88-vdW": -0.356, "RPBE": -0.375}, "free_energy_at_200_°C": {"rev-vdW-DF2": -0.408, "r²SCAN+rVV10": -0.318, "optB88-vdW": -0.352, "RPBE": -0.372}, "free_energy_at_300_°C": {"rev-vdW-DF2": -0.407, "r²SCAN+rVV10": -0.318, "optB88-vdW": -0.352, "RPBE": -0.372}, "free_energy_at_400_°C": {"rev-vdW-DF2": -0.407, "r²SCAN+rVV10": -0.318, "optB88-vdW": -0.352, "RPBE": -0.371}}, "in_rev-vdW-DF2": {"space_group": "Pnma (62)", "volume_in_Å³_an_atom": 7.67, "shortest_distances_in_Å": {"B–B": 1.842, "B–Co": 2.076, "Co–Co": 2.573}, "structure": {"cell": {"a_Å": 5.145, "b_Å": 3.057, "c_Å": 3.901, "alpha": 90.0, "beta": 90.0, "gamma": 90.0}, "fractional_positions": "Co 0.1766 0.2500 0.3731; Co 0.8234 0.7500 0.6269; Co 0.3234 0.7500 0.8731; Co 0.6766 0.2500 0.1269; B 0.0321 0.2500 0.8753; B 0.9679 0.7500 0.1247; B 0.4679 0.7500 0.3753; B 0.5321 0.2500 0.6247"}, "phonons": {"atoms_in_the_supercell": 80, "highest_in_cm⁻¹_with_no_LO–TO_splitting": 751, "zero_point_energy_in_eV_an_atom": 0.075, "entropy_at_298_K_in_J/K_a_mole_of_formula_units": 30.9}}, "run_times": ["rev-vdW-DF2 relaxation of a crystal (8 atoms): 11 s on 16 vCPUs (AMD EPYC).", "rev-vdW-DF2 single point, with a search for lower electronic states (8 atoms): 19 s on 16 vCPUs (AMD EPYC).", "r²SCAN+rVV10 single point, with a search for lower electronic states (8 atoms): 23 s on 16 vCPUs (AMD EPYC).", "optB88-vdW single point, with a search for lower electronic states (8 atoms): 14 s on 16 vCPUs (AMD EPYC).", "RPBE single point, with a search for lower electronic states (8 atoms): 13 s on 16 vCPUs (AMD EPYC).", "rev-vdW-DF2 forces for phonopy's finite displacements, in the DFT code (80 atoms): 194 s on 16 vCPUs (AMD EPYC)."]}